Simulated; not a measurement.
{"material": "F-43m CdTe(111)B on R-3m Bi₂Te₃(0001)", "family": "junctions of semiconductors and insulators", "design": {"substrate": "Bi2Te3", "film": "CdTe", "fit": 1}, "method": "One abrupt interface between two stoichiometric slabs in vacuum, at 0 K, with the film strained to the substrate. Indices are on the axes of each space group's standard setting. Each crystal was relaxed beforehand in r²SCAN+rVV10 in VASP. The learned potential PET-MAD ranked its faces and endings, and with D3 chose the arrangement, and but for magnetic metals and some other magnets set the film's thinning and inner displacements and each slab's far face, which DFT holds as they are. r²SCAN+rVV10 in our DFT code (PAW, 480 eV, dipole correction) relaxed up to 6 Å on each side of the interface, and the same atoms of each slab alone, for up to three pairs of endings. The values are those of the pair with the highest work of separation less the cost of its two cuts, which is the potential's less what the bare slabs gain in DFT. Band edges are those of the unstrained bulk crystals in HSE06, plus any spin–orbit shift, lined up by the atoms' potentials in each slab's middle, and followed to the interface along any field there. The spin–orbit shifts of Bi₂Te₃ are HSE06's own, on that build. They're how far the whole zone's edges move, against the mean potential, when the coupling is turned on. The spin–orbit shifts of CdTe are from r²SCAN in VASP.", "check_against_measurements": {"summary": "The valence offsets were compared with published measurements on 103 pairs, whatever face was measured, and the conduction offsets on 40, many of them derived from measured gaps. They were 0.91 and 0.93 eV off (root mean square). Half of the valence offsets were within 0.38 eV, but 19 missed by over 1 eV, and the worst by 3.9 eV. Sorted afterwards, those with a face that is said to be made neutral by a partly filled plane, or with a warning of a field, did no better than predicting no change, and those with a gap of over 6 eV were about 1.2 eV off. The work and the dipole are unchecked. About a fifth of the library was added after this comparison: most of its magnets, ordered alloys and semimetals, every crystal of over 24 atoms, and those with Pr, Nd or a noble gas.", "properties": {"valence offset": {"bar": "missed, with a mean error in a change of 0.92 eV, against a bar of 0.35 and 1.76 for predicting no change", "least_change_taken_as_resolved": "0.95 eV"}, "conduction offset": {"bar": "missed, with a mean error in a change of 0.70 eV, against a bar of 0.35 and 1.42 for predicting no change", "least_change_taken_as_resolved": "0.95 eV"}}}, "known_limit": "Our DFT code often warns that a k-mesh, which is shifted off Γ, lacks the crystal's symmetry. For 107 bulk crystals with that warning, the HSE06 gaps were within 0.1 eV of VASP's. Its effect on the slabs is untested.", "warnings": ["Nothing tests how far the two crystals would react in time, or whether this interface could be grown. Other faces, endings or oxygen contents can give very different values."], "caution": "Some of these results are doubtful; see the notes after them.", "substrate": {"formula": "Bi2Te3", "space_group": "R-3m", "lattice_lengths_A": [4.393, 4.393, 31.582], "face": "(0001)", "cells_in_the_ending": 1, "outer_planes_before_relaxing": "Te, Bi at 1.7 Å", "on_the_relaxed_bare_face": "each element's outermost atom lies at a depth of 0.0 Å for Te and 1.7 Å for Bi", "hse06_gap_eV": 0.08, "r2scan_rvv10_gap_without_spin_orbit_coupling_eV": 0.72, "spin_orbit_coupling_included": true, "bare_ionisation_energy_eV": 5.3, "bare_electron_affinity_eV": 5.21}, "film": {"formula": "CdTe", "space_group": "F-43m", "lattice_lengths_A": [6.527, 6.527, 6.527], "face": "(111)B", "cells_in_the_ending": 4, "outer_planes_before_relaxing": "Cd, Te₄ at 2.8 Å", "on_the_relaxed_bare_face": "each element's outermost atom lies at a depth of 0.0 Å for Cd and 0.4 Å for Te", "note": "The lattice lengths are the unstrained crystal's, and the bare levels the strained film's.", "hse06_gap_eV": 1.29, "r2scan_rvv10_gap_without_spin_orbit_coupling_eV": 1.17, "spin_orbit_coupling_included": true, "bare_ionisation_energy_eV": 5.39, "bare_electron_affinity_eV": 4.09}, "fit": "4 cells of CdTe(111)B on 4 of Bi₂Te₃(0001), with [10-1] along [1-210], in 66.9 Å² and 108 atoms; the film is strained by −4.8% and −4.8% in the plane and +4.2% along its normal", "values": {"valence_offset_eV": null, "conduction_offset_eV": null, "work_of_separation_J_per_m2": 0.4, "shortest_distance_across_A": 3.16, "interface_dipole_eV": null, "alignment": null}, "standard_errors": {}, "definitions": {"valence_offset_eV": "The film's valence edge less the substrate's.", "conduction_offset_eV": "The film's conduction edge less the substrate's.", "work_of_separation_J_per_m2": "The energy to part the interface into two relaxed slabs, with the film still strained.", "shortest_distance_across_A": "The shortest distance between an atom of the substrate and one of the film.", "interface_dipole_eV": "How far joining raises the film's levels against the substrate's, from where a common vacuum level puts them."}, "search": ["the learned potential PET-MAD, with D3's dispersion, relaxed 32 placings of 2 pairs of endings, and has a work of separation of 0.44 J/m² for this one", "Bi₂Te₃ ends, before relaxing and in one cell of its face, in Te, Bi at 1.7 Å", "CdTe(111)B is made neutral by a partly filled outer plane, and ends, before relaxing and in 4 cells of its face, in Cd, Te₄ at 2.8 Å"], "other_endings": null, "bonding": "shortest distance across 3.16 Å (Cd–Te, the film's atom first); contacts within 1.17 times their covalent radii and 0.7 Å of both atoms' shortest: Cd–Te 4.5 per nm² at 3.16–3.24 Å", "structure": {"cell_A": [[8.786, 0.0, 0.0], [-4.393, 7.609, 0.0], [0.0, 0.0, 64.8]], "symbols": "Te Bi Te Bi Te Te Bi Te Bi Te Te Bi Te Bi Te Te Bi Te Bi Te Te Bi Te Bi Te Te Bi Te Bi Te Te Bi Te Bi Te Te Bi Te Bi Te Te Bi Te Bi Te Te Bi Te Bi Te Te Bi Te Bi Te Te Bi Te Bi Te Cd Cd Cd Te Te Te Te Cd Cd Cd Cd Te Te Te Te Cd Cd Cd Cd Te Te Te Te Cd Cd Cd Cd Te Te Te Te Cd Cd Cd Cd Te Te Te Te Cd Cd Cd Cd Te Te Te Te Cd", "substrate_atoms": 60, "positions_from_the_learned_potential_A": [[0.01, 0.0, 6.56], [2.2, 1.27, 8.27], [0.0, 2.54, 10.33], [0.0, 0.0, 12.37], [2.2, 1.27, 14.09], [0.0, 2.54, 17.1], [2.2, 3.8, 18.82], [2.2, 1.27, 20.86], [0.0, 2.54, 22.9], [2.2, 3.8, 24.62], [2.2, 1.27, 27.63], [-0.0, 2.54, 29.35], [8.78, 0.0, 31.41], [2.25, 1.29, 33.46], [-0.01, 2.53, 35.13], [-2.19, 3.81, 6.56], [0.01, 5.08, 8.27], [-2.19, 6.34, 10.33], [-2.2, 3.8, 12.37], [-0.0, 5.07, 14.09], [-2.2, 6.34, 17.1], [-0.0, 7.61, 18.82], [-0.0, 5.07, 20.86], [-2.2, 6.34, 22.9], [-0.0, 7.61, 24.62], [0.0, 5.07, 27.63], [-2.2, 6.34, 29.35], [6.57, 3.8, 31.4], [-0.02, 5.06, 33.35], [-2.2, 6.34, 35.14], [4.4, 0.0, 6.56], [6.6, 1.27, 8.27], [4.4, 2.54, 10.33], [4.39, 0.0, 12.37], [6.59, 1.27, 14.09], [4.39, 2.54, 17.1], [6.59, 3.8, 18.82], [6.59, 1.27, 20.86], [4.39, 2.54, 22.9], [6.59, 3.8, 24.62], [6.59, 1.27, 27.63], [4.39, 2.54, 29.35], [4.39, 0.01, 31.41], [6.51, 1.29, 33.46], [4.38, 2.53, 35.25], [2.2, 3.81, 6.56], [4.4, 5.08, 8.27], [2.2, 6.34, 10.33], [2.2, 3.8, 12.37], [4.39, 5.07, 14.09], [2.2, 6.34, 17.1], [4.39, 7.61, 18.82], [4.39, 5.07, 20.86], [2.2, 6.34, 22.9], [4.39, 7.61, 24.62], [4.39, 5.07, 27.63], [2.2, 6.34, 29.35], [2.2, 3.8, 31.41], [4.38, 5.01, 33.48], [2.17, 6.34, 35.14], [4.13, 7.52, 58.23], [2.15, 4.09, 58.23], [0.17, 7.51, 58.24], [2.15, 1.3, 58.17], [4.7, 4.9, 58.19], [6.54, 1.72, 58.18], [-0.41, 4.9, 58.18], [2.16, 1.3, 55.35], [4.37, 5.1, 55.38], [6.55, 1.32, 55.38], [-0.05, 5.1, 55.38], [4.36, 2.57, 54.23], [-2.23, 6.38, 54.23], [-0.04, 2.57, 54.23], [2.16, 6.38, 54.23], [4.36, 2.57, 51.43], [-2.23, 6.38, 51.43], [-0.04, 2.57, 51.43], [2.16, 6.38, 51.43], [6.55, 3.84, 50.31], [4.36, 0.04, 50.31], [2.16, 3.84, 50.31], [8.75, 0.04, 50.31], [6.55, 3.84, 47.5], [4.36, 0.04, 47.5], [2.16, 3.84, 47.5], [8.75, 0.04, 47.5], [-0.04, 5.11, 46.38], [6.55, 1.3, 46.38], [4.36, 5.11, 46.38], [2.16, 1.3, 46.38], [-0.04, 5.11, 43.58], [6.55, 1.3, 43.58], [4.36, 5.11, 43.58], [2.16, 1.3, 43.58], [2.16, 6.38, 42.48], [-0.04, 2.57, 42.49], [-2.24, 6.38, 42.48], [4.36, 2.57, 42.44], [2.29, 6.46, 39.67], [-0.03, 2.46, 39.68], [-2.34, 6.46, 39.66], [4.37, 2.5, 39.62], [-0.03, 0.06, 38.3], [2.15, 3.86, 38.56], [-0.03, 7.57, 38.47], [-2.21, 3.86, 38.55], [-0.02, 5.0, 37.02]], "relaxed_positions_A": [[0.01, 0.0, 6.56], [2.2, 1.27, 8.27], [0.0, 2.54, 10.33], [0.0, 0.0, 12.37], [2.2, 1.27, 14.09], [0.0, 2.54, 17.1], [2.2, 3.8, 18.82], [2.2, 1.27, 20.86], [0.0, 2.54, 22.9], [2.2, 3.8, 24.62], [2.2, 1.27, 27.63], [0.0, 2.54, 29.35], [8.78, 0.0, 31.39], [2.24, 1.29, 33.45], [-0.01, 2.54, 35.15], [-2.19, 3.81, 6.56], [0.01, 5.08, 8.27], [-2.19, 6.34, 10.33], [-2.2, 3.8, 12.37], [0.0, 5.07, 14.09], [-2.2, 6.34, 17.1], [0.0, 7.61, 18.82], [0.0, 5.07, 20.86], [-2.2, 6.34, 22.9], [0.0, 7.61, 24.62], [0.0, 5.07, 27.63], [-2.2, 6.34, 29.35], [6.58, 3.8, 31.39], [-0.0, 5.07, 33.37], [-2.2, 6.34, 35.15], [4.4, 0.0, 6.56], [6.6, 1.27, 8.27], [4.4, 2.54, 10.33], [4.39, 0.0, 12.37], [6.59, 1.27, 14.09], [4.39, 2.54, 17.1], [6.59, 3.8, 18.82], [6.59, 1.27, 20.86], [4.39, 2.54, 22.9], [6.59, 3.8, 24.62], [6.59, 1.27, 27.63], [4.39, 2.54, 29.35], [4.39, 0.01, 31.39], [6.55, 1.28, 33.46], [4.39, 2.54, 35.22], [2.2, 3.81, 6.56], [4.4, 5.08, 8.27], [2.2, 6.34, 10.33], [2.2, 3.8, 12.37], [4.39, 5.07, 14.09], [2.2, 6.34, 17.1], [4.39, 7.61, 18.82], [4.39, 5.07, 20.86], [2.2, 6.34, 22.9], [4.39, 7.61, 24.62], [4.39, 5.07, 27.63], [2.2, 6.34, 29.35], [2.2, 3.8, 31.39], [4.39, 5.03, 33.46], [2.18, 6.34, 35.15], [4.13, 7.52, 58.23], [2.15, 4.09, 58.23], [0.18, 7.51, 58.23], [2.16, 1.3, 58.17], [4.71, 4.9, 58.19], [6.54, 1.72, 58.18], [-0.4, 4.9, 58.18], [2.16, 1.3, 55.35], [4.38, 5.1, 55.38], [6.56, 1.32, 55.38], [-0.05, 5.1, 55.38], [4.36, 2.57, 54.23], [-2.23, 6.38, 54.23], [-0.03, 2.57, 54.23], [2.16, 6.38, 54.23], [4.36, 2.57, 51.43], [-2.23, 6.38, 51.43], [-0.03, 2.57, 51.43], [2.16, 6.38, 51.43], [6.56, 3.84, 50.3], [4.36, 0.04, 50.3], [2.16, 3.84, 50.3], [8.75, 0.04, 50.3], [6.56, 3.84, 47.5], [4.36, 0.04, 47.5], [2.16, 3.84, 47.5], [8.75, 0.04, 47.5], [-0.03, 5.11, 46.38], [6.56, 1.3, 46.38], [4.36, 5.11, 46.38], [2.16, 1.3, 46.38], [-0.03, 5.11, 43.57], [6.56, 1.3, 43.57], [4.36, 5.11, 43.57], [2.16, 1.3, 43.57], [2.17, 6.38, 42.46], [-0.03, 2.57, 42.48], [-2.23, 6.38, 42.46], [4.36, 2.57, 42.42], [2.29, 6.46, 39.67], [-0.04, 2.45, 39.68], [-2.34, 6.45, 39.66], [4.34, 2.51, 39.63], [-0.02, 0.05, 38.28], [2.15, 3.86, 38.52], [-0.03, 7.58, 38.44], [-2.23, 3.84, 38.53], [-0.05, 5.02, 37.11]], "largest_force_eV_per_A": 0.04}, "notes_on_the_results": {"warnings": ["Spin–orbit coupling may close or invert Bi₂Te₃'s gap, so its edges may be out by a few tenths of an eV.", "The slab of CdTe carries a field. The values are less sure for that.", "CdTe's bare levels, and so the dipole, are those of its partly filled plane, and may be far from a real surface's. So may the line-up, where the crystals hardly bond.", "The joined cell has rearranged, moving an atom of Cd in CdTe by 2.8 Å, and another search could end elsewhere.", "Alone, the slab of CdTe has rearranged, moving an atom of Cd by 3.5 Å. Its bare levels are that slab's, and the work is measured against it.", "The comparison with measurements had no search of the whole zone, and took every spin–orbit shift from r²SCAN, so it doesn't test how the edges of Bi₂Te₃ are found here."], "why_null": "Values of valence_offset_eV, conduction_offset_eV, interface_dipole_eV, alignment and other_endings that aren't known to be sound are left out."}, "run_times": ["structure search with the learned potential PET-MAD and D3 (108 atoms): 263 s on 16 vCPUs (Intel Xeon).", "r²SCAN+rVV10 potentials and edges of a bulk crystal in our DFT code, 2 runs (2 to 5 atoms): 4 to 7 s each on 16 vCPUs (AMD EPYC).", "HSE06 band edges of a bulk crystal in our DFT code, 2 runs (2 to 5 atoms): 9 to 10 s each on 16 vCPUs (AMD EPYC).", "r²SCAN+rVV10 relaxation of a slab in our DFT code, 5 runs (48 to 108 atoms): 41 to 232 s each on 16 vCPUs (AMD EPYC, Intel Xeon).", "r²SCAN+rVV10 single point of a slab in our DFT code, 5 runs (48 to 108 atoms): 53 to 570 s each on 16 vCPUs (AMD EPYC, Intel Xeon).", "HSE06 band edges of Bi₂Te₃, at listed points and over the zone, in our DFT code (5 atoms): 14 s on 16 vCPUs (AMD EPYC).", "HSE06 band edges of Bi₂Te₃ over the zone, without and with spin–orbit coupling, each started from r²SCAN, in our DFT code (5 atoms): 174 s on 16 vCPUs (Intel Xeon).", "HSE06 band edges of CdTe, at listed points and over the zone, in our DFT code (2 atoms): 10 s on 16 vCPUs (AMD EPYC)."]}